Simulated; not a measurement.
{"series": "A film of polar (Pca2₁) Hf₀.₅Zr₀.₅O₂ (001), 8 cation planes thick, at the polar bulk's lattice, between Ta-ended TaN(111) electrodes, polarised upwards, with one O moved from the film's outermost layer into the electrode", "what_changes": "the defect's depth, from the bottom", "about": "These values are gathered from the members' own records, and the series may have further members that aren't given here. A pair of members is compared in the methods that have both. The methods disagree on it if two put it in opposite orders, each by more than any stated margin, and it's otherwise too close to tell if one is within that margin. Signs are counted likewise. A percentage is null where the mean size is within the margin. Agreement between methods doesn't show that they're right.", "quantities": [{"quantity": "the energy to make the defect, in eV", "methods_and_checks": ["Each is a shorted, periodic stack at 0 K, relaxed in r²SCAN+rVV10 in VASP from one domain, with interfaces that the learned potential PET-MAD proposed. The other methods are single points on that structure. The electrodes are strained onto the film, by amounts and in cells that can differ between members. An alloy is one ordered arrangement. A stack with an electrode of pure Fe, Co or Ni has collinear spin, and any other has no spin, even if it's magnetic. A defect can trade electrons with the electrodes, and a charged one is then a sheet of charge, which can cost more than a dilute one would. Against measurements of which electrode takes more oxygen from Hf₀.₅Zr₀.₅O₂, three of four pairs are in the right order, which just misses our mark. TiN rightly comes before RuO₂, Mo and Pt, but W wrongly comes after Pt, by 0.3 eV (9%). Faces of nearly the same energy can have very different barriers, and the search can miss a lower one. Between HfO₂, Hf₀.₅Zr₀.₅O₂ and ZrO₂ on one electrode, beyond the usual shift between those films, 30% of the barriers differed by over 0.25 eV (14% of their mean), and the worst by 2.5 eV, which can reverse the change on switching. So such a difference may come from the face that was found, and not from the film or electrode."], "members": [{"member": "at the bottom face", "note": "There is one in 79 Å², and the emptied site is -1.5 Å above the bottom cation plane, the atom is -4.3 Å above the bottom cation plane and it has taken the site of one of the electrode's N, so the energy is that of an exchange, and not of an interstitial. It has doubts on a distorted electrode and large moves of the atoms near its defect.", "r²SCAN+rVV10": 0.59, "PBEsol": 0.6, "LDA": 0.57, "RPBE": 0.56}, {"member": "at the top face", "note": "There is one in 79 Å², and the emptied site is 18.5 Å above the bottom cation plane, the atom is 21.7 Å above the bottom cation plane and it has taken the site of one of the electrode's N, so the energy is that of an exchange, and not of an interstitial. It has doubts on a distorted electrode and large moves of the atoms near its defect.", "r²SCAN+rVV10": 0.39, "PBEsol": 0.55, "LDA": 0.5, "RPBE": 0.6}], "agreement": {"margin": 0.05, "all methods": {"on_each_member's_sign": {"agree": 2, "disagree": 0}, "on_each_pair's_order": {"agree": 0, "disagree": 0, "too_close_to_tell": 1}}, "PBEsol against r²SCAN+rVV10": {"on_each_member's_sign": {"agree": 2, "disagree": 0}, "on_each_pair's_order": {"agree": 0, "disagree": 0, "too_close_to_tell": 1}, "mean_difference": 0.085, "mean_absolute_difference_as_percent_of_the_mean_size": 17.3, "mean_absolute_difference_in_changes_between_members_as_percent_of_their_mean_size": 75.0}, "LDA against r²SCAN+rVV10": {"on_each_member's_sign": {"agree": 2, "disagree": 0}, "on_each_pair's_order": {"agree": 1, "disagree": 0}, "mean_difference": 0.045, "mean_absolute_difference_as_percent_of_the_mean_size": 13.3, "mean_absolute_difference_in_changes_between_members_as_percent_of_their_mean_size": 65.0}, "RPBE against r²SCAN+rVV10": {"on_each_member's_sign": {"agree": 2, "disagree": 0}, "on_each_pair's_order": {"agree": 0, "disagree": 0, "too_close_to_tell": 1}, "mean_difference": 0.09, "mean_absolute_difference_as_percent_of_the_mean_size": 24.5, "mean_absolute_difference_in_changes_between_members_as_percent_of_their_mean_size": 120.0}}}]}